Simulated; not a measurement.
{"material": "amorphous Si₈₉Sc₁₁ oxynitride with 22% N", "family": "silicate, aluminate and oxynitride glasses", "design": {"Al": 0, "Mg": 0, "Sr": 0, "La": 0, "Y": 0, "Sc": 11, "Ta": 0, "Ti": 0, "nitrogen": 22}, "nominal_atomic_percent": {"Si": 32.34, "Sc": 4.0, "O": 49.66, "N": 14.01}, "method": "One small cell of this glass, which a learned potential quenched from the melt. r²SCAN in the DFT code relaxed the atoms without spin, in a cell whose volume the potential had set, and HSE06 was run on the result. A gap lies between a cell's highest filled and lowest empty levels at Γ, so tail and defect states count. The formation energy is from the elements' crystals and O₂ and N₂ molecules, with no correction. The quench is many orders of magnitude faster than any real melt's, and the glass has no hydrogen or pores, so a deposited film may be denser or lighter. This composition may crystallise, unmix or lose nitrogen when it is really melted.", "check_against_measurements": "None of these values has been checked against measurements.", "atoms_in_the_cell": {"N": 12, "O": 40, "Sc": 4, "Si": 26}, "shows_crystalline_order": false, "formation_energy_ev_per_atom": -2.489, "r2scan_gap_ev": 3.157, "hse06_gap_ev": 4.419, "relaxation": {"converged": true, "steps": 8, "energy_change_ev": -0.121, "largest_force_left_ev_per_angstrom": 0.026}, "structure_from_the_learned_potential": {"cubic_cell_side_angstrom": 10.333, "positions_angstrom": {"N": [[7.115, 9.278, 4.186], [3.662, 0.023, 9.402], [0.978, 0.995, 9.588], [9.006, 5.729, 2.282], [6.867, 1.355, 4.659], [3.084, 5.376, 3.877], [8.688, 4.851, 7.86], [7.038, 0.788, 1.867], [8.533, 10.248, 9.67], [3.115, 3.175, 2.711], [2.761, 0.587, 1.517], [6.211, 8.867, 0.11]], "O": [[8.695, 7.937, 5.664], [7.308, 2.943, 10.306], [6.217, 7.371, 6.023], [7.735, 3.608, 5.788], [6.914, 3.851, 2.398], [10.102, 7.004, 7.627], [9.523, 5.348, 5.126], [5.067, 8.607, 7.932], [3.647, 8.058, 5.7], [6.567, 6.304, 1.339], [6.089, 0.596, 8.787], [1.851, 5.387, 1.268], [5.7, 2.523, 7.006], [2.914, 2.685, 10.287], [2.329, 2.66, 7.888], [4.941, 4.06, 8.92], [7.87, 6.899, 9.443], [0.664, 4.235, 3.274], [2.767, 3.132, 5.453], [0.583, 6.927, 3.39], [0.959, 9.077, 10.312], [4.632, 0.221, 3.382], [10.109, 9.484, 7.789], [4.347, 6.097, 7.279], [5.09, 6.56, 9.696], [8.611, 8.76, 1.502], [3.077, 8.428, 2.738], [0.19, 3.384, 6.421], [9.531, 0.278, 4.872], [0.695, 3.826, 9.687], [0.007, 6.232, 9.953], [7.054, 6.38, 3.874], [2.647, 5.559, 9.157], [8.293, 2.025, 7.971], [1.32, 1.032, 6.204], [7.704, 10.127, 6.841], [5.229, 3.548, 4.647], [5.063, 2.287, 1.067], [1.869, 0.036, 3.939], [0.833, 8.712, 5.652]], "Sc": [[2.505, 7.322, 4.268], [7.161, 3.546, 8.435], [10.0, 7.411, 1.527], [4.422, 2.074, 8.617]], "Si": [[0.791, 10.292, 5.131], [5.148, 9.576, 9.224], [2.234, 10.292, 10.32], [9.164, 6.2, 8.696], [9.143, 4.292, 6.316], [4.778, 7.575, 6.707], [7.709, 0.585, 8.286], [7.364, 5.482, 2.493], [9.937, 8.272, 6.672], [6.468, 7.156, 10.317], [7.258, 7.687, 4.844], [7.924, 0.106, 5.248], [1.353, 5.268, 10.068], [2.14, 4.6, 2.678], [10.032, 5.521, 3.595], [1.59, 2.602, 6.39], [3.682, 3.817, 4.275], [4.255, 5.526, 8.783], [6.672, 2.524, 1.377], [1.565, 2.527, 9.352], [6.284, 0.273, 3.4], [3.126, 10.012, 2.92], [10.215, 10.032, 9.326], [6.36, 2.744, 5.517], [3.49, 2.154, 1.43], [7.598, 9.808, 0.764]]}}, "structure_relaxed_by_dft": {"cubic_cell_side_angstrom": 10.333, "positions_angstrom": {"N": [[7.089, 9.266, 4.188], [3.655, 0.037, 9.355], [0.974, 1.027, 9.567], [9.008, 5.719, 2.317], [6.872, 1.344, 4.656], [3.091, 5.379, 3.906], [8.716, 4.852, 7.87], [7.023, 0.788, 1.862], [8.526, 10.266, 9.674], [3.096, 3.186, 2.713], [2.76, 0.588, 1.501], [6.214, 8.86, 0.094]], "O": [[8.691, 7.959, 5.669], [7.28, 2.949, 10.311], [6.23, 7.356, 6.05], [7.725, 3.617, 5.81], [6.929, 3.855, 2.405], [10.096, 7.05, 7.646], [9.505, 5.375, 5.148], [5.045, 8.575, 7.947], [3.678, 8.061, 5.666], [6.579, 6.32, 1.362], [6.078, 0.59, 8.774], [1.836, 5.382, 1.294], [5.706, 2.479, 6.98], [2.918, 2.693, 10.279], [2.319, 2.688, 7.874], [4.928, 4.024, 8.866], [7.909, 6.879, 9.478], [0.669, 4.239, 3.331], [2.787, 3.114, 5.441], [0.6, 6.917, 3.409], [0.961, 9.12, 10.288], [4.619, 0.224, 3.378], [10.085, 9.539, 7.778], [4.321, 6.093, 7.27], [5.168, 6.496, 9.661], [8.585, 8.745, 1.501], [3.097, 8.426, 2.696], [0.182, 3.373, 6.382], [9.527, 0.255, 4.898], [0.699, 3.845, 9.678], [0.036, 6.235, 9.965], [7.049, 6.365, 3.89], [2.676, 5.563, 9.195], [8.278, 2.019, 7.963], [1.327, 1.027, 6.193], [7.668, 10.128, 6.836], [5.242, 3.535, 4.629], [5.056, 2.31, 1.137], [1.857, 10.329, 3.927], [0.835, 8.712, 5.676]], "Sc": [[2.538, 7.346, 4.247], [7.177, 3.546, 8.45], [9.957, 7.373, 1.569], [4.435, 2.06, 8.529]], "Si": [[0.79, 10.278, 5.129], [5.14, 9.567, 9.212], [2.234, 10.326, 10.287], [9.19, 6.206, 8.705], [9.141, 4.296, 6.319], [4.774, 7.565, 6.702], [7.693, 0.583, 8.276], [7.358, 5.484, 2.504], [9.919, 8.31, 6.681], [6.488, 7.15, 10.325], [7.245, 7.678, 4.851], [7.912, 0.081, 5.24], [1.374, 5.265, 10.089], [2.129, 4.611, 2.712], [10.047, 5.527, 3.626], [1.592, 2.601, 6.366], [3.697, 3.816, 4.266], [4.268, 5.502, 8.769], [6.667, 2.529, 1.386], [1.57, 2.548, 9.345], [6.271, 0.272, 3.403], [3.122, 10.007, 2.901], [10.207, 10.062, 9.328], [6.371, 2.732, 5.501], [3.48, 2.165, 1.435], [7.591, 9.811, 0.769]]}}, "run_times": ["a learned potential's quench at 7 K/ps in LAMMPS, 4 melts to a run, 4 runs (399 to 402 atoms): 3,281 to 4,674 s each on 4 vCPUs (AMD EPYC, Intel Xeon).", "a learned potential's quench of 6 small cells in LAMMPS (80 atoms): 253 s on 4 vCPUs (AMD EPYC).", "r²SCAN relaxation, 6 runs (77 to 82 atoms): 38 to 98 s each on 16 vCPUs (AMD EPYC, Intel Xeon).", "r²SCAN single point, 6 runs (77 to 82 atoms): 6 to 11 s each on 16 vCPUs (AMD EPYC, Intel Xeon).", "HSE06 single point, 6 runs (77 to 82 atoms): 12 to 51 s each on 16 vCPUs (AMD EPYC, Intel Xeon)."]}